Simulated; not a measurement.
{"material": "P4/nmm PrSF(001) on F-43m ZnS(110)", "family": "junctions of semiconductors and insulators", "design": {"substrate": "ZnS", "film": "PrSF", "fit": 1}, "method": "One abrupt interface between two stoichiometric slabs in vacuum, at 0 K, with the film strained to the substrate. Indices are on the axes of each space group's standard setting. Each crystal was relaxed beforehand in r²SCAN+rVV10 in VASP. The learned potential PET-MAD ranked its faces and endings, and with D3 chose the arrangement, and but for magnetic metals and some other magnets set the film's thinning and inner displacements and each slab's far face, which DFT holds as they are. r²SCAN+rVV10 in our DFT code (PAW, 480 eV, dipole correction) relaxed up to 6 Å on each side of the interface, and the same atoms of each slab alone, for up to three pairs of endings. The values are those of the pair with the highest work of separation less the cost of its two cuts, which is the potential's less what the bare slabs gain in DFT. Band edges are those of the unstrained bulk crystals in HSE06, plus any spin–orbit shift from r²SCAN in VASP, lined up by the atoms' potentials in each slab's middle, and followed to the interface along any field there.", "check_against_measurements": {"summary": "The valence offsets were compared with published measurements on 103 pairs, whatever face was measured, and the conduction offsets on 40, many of them derived from measured gaps. They were 0.91 and 0.93 eV off (root mean square). Half of the valence offsets were within 0.38 eV, but 19 missed by over 1 eV, and the worst by 3.9 eV. Sorted afterwards, those with a face that is said to be made neutral by a partly filled plane, or with a warning of a field, did no better than predicting no change, and those with a gap of over 6 eV were about 1.2 eV off. The work and the dipole are unchecked. About a fifth of the library was added after this comparison: most of its magnets, ordered alloys and semimetals, every crystal of over 24 atoms, and those with Pr, Nd or a noble gas.", "properties": {"valence offset": {"bar": "missed, with a mean error in a change of 0.92 eV, against a bar of 0.35 and 1.76 for predicting no change", "least_change_taken_as_resolved": "0.95 eV"}, "conduction offset": {"bar": "missed, with a mean error in a change of 0.70 eV, against a bar of 0.35 and 1.42 for predicting no change", "least_change_taken_as_resolved": "0.95 eV"}}}, "known_limit": "Our DFT code often warns that a k-mesh, which is shifted off Γ, lacks the crystal's symmetry. For 107 bulk crystals with that warning, the HSE06 gaps were within 0.1 eV of VASP's. Its effect on the slabs is untested.", "warnings": ["The 4f electrons of Pr are held in the core, as for a trivalent atom, by pslibrary's PAW files with an added f projector that was set by agreement with VASP.", "In real PrSF, 4f levels can lie inside this gap, which may then be narrower, and neither code has them.", "Nothing tests how far the two crystals would react in time, or whether this interface could be grown. Other faces, endings or oxygen contents can give very different values."], "substrate": {"formula": "ZnS", "space_group": "F-43m", "lattice_lengths_A": [5.37, 5.37, 5.37], "face": "(110)", "cells_in_the_ending": 1, "outer_planes_before_relaxing": "ZnS, ZnS at 1.9 Å", "on_the_relaxed_bare_face": "each element's outermost atom lies at a depth of 0.0 Å for S and 0.6 Å for Zn", "hse06_gap_eV": 3.4, "r2scan_rvv10_gap_without_spin_orbit_coupling_eV": 2.7, "spin_orbit_coupling_included": true, "bare_ionisation_energy_eV": 6.8, "bare_electron_affinity_eV": 3.39}, "film": {"formula": "PrSF", "space_group": "P4/nmm", "lattice_lengths_A": [3.972, 3.972, 6.928], "face": "(001)", "cells_in_the_ending": 1, "outer_planes_before_relaxing": "S, Pr at 0.8 Å, F₂ at 2.4 Å", "on_the_relaxed_bare_face": "each element's outermost atom lies at a depth of 0.0 Å for S, 1.0 Å for Pr and 2.6 Å for F", "note": "The lattice lengths are the unstrained crystal's, and the bare levels the strained film's.", "hse06_gap_eV": 2.08, "r2scan_rvv10_gap_without_spin_orbit_coupling_eV": 1.63, "spin_orbit_coupling_included": true, "bare_ionisation_energy_eV": 6.96, "bare_electron_affinity_eV": 4.89}, "fit": "4 cells of PrSF(001) on 3 of ZnS(110), with [110] along [001], in 61.2 Å² and 132 atoms; the film is strained by +1.4% and −4.4% in the plane and +1.9% along its normal", "values": {"valence_offset_eV": -0.53, "conduction_offset_eV": -1.86, "work_of_separation_J_per_m2": 0.21, "shortest_distance_across_A": 2.79, "interface_dipole_eV": -0.36, "alignment": "staggered (type II), with the lower conduction edge in PrSF and the higher valence edge in ZnS"}, "standard_errors": {}, "definitions": {"valence_offset_eV": "The film's valence edge less the substrate's.", "conduction_offset_eV": "The film's conduction edge less the substrate's.", "work_of_separation_J_per_m2": "The energy to part the interface into two relaxed slabs, with the film still strained.", "shortest_distance_across_A": "The shortest distance between an atom of the substrate and one of the film.", "interface_dipole_eV": "How far joining raises the film's levels against the substrate's, from where a common vacuum level puts them."}, "search": ["the learned potential PET-MAD, with D3's dispersion, relaxed 32 placings, and has a work of separation of 0.27 J/m² for this one", "ZnS ends, before relaxing and in one cell of its face, in ZnS, ZnS at 1.9 Å", "PrSF ends, before relaxing and in one cell of its face, in S, Pr at 0.8 Å, F₂ at 2.4 Å", "the potential has no spin, and was given La in place of Pr"], "other_endings": [], "bonding": "shortest distance across 2.79 Å (S–Zn, the film's atom first); contacts within 1.17 times their covalent radii and 0.7 Å of both atoms' shortest: none", "structure": {"cell_A": [[0.0, 5.37, 0.0], [-11.392, 0.0, 0.0], [0.0, 0.0, 53.76]], "symbols": "Zn S Zn S Zn S Zn S Zn S Zn S Zn S Zn S Zn S Zn S Zn S Zn S Zn S Zn S Zn S Zn S Zn S Zn S Zn S Zn S Zn S Zn S Zn S Zn S Zn S Zn S Zn S Zn S Zn S Zn S S Pr F F Pr S S Pr F F Pr S S Pr F F Pr S S Pr F F Pr S S Pr F F Pr S S Pr F F Pr S S Pr F F Pr S S Pr F F Pr S S Pr F F Pr S S Pr F F Pr S S Pr F F Pr S S Pr F F Pr S", "substrate_atoms": 60, "positions_from_the_learned_potential_A": [[-5.7, 3.07, 7.72], [-3.8, 4.12, 7.15], [-7.59, 5.37, 9.09], [-5.7, 1.34, 9.2], [-5.7, 2.7, 11.1], [-7.59, 4.05, 11.05], [-3.8, 5.37, 12.97], [-5.7, 1.34, 12.97], [-5.7, 2.69, 14.87], [-3.8, 4.03, 14.87], [-7.6, 0.0, 16.77], [-5.7, 1.34, 16.77], [-5.7, 2.69, 18.67], [-7.6, 4.03, 18.67], [-7.6, 5.35, 20.6], [-5.7, 1.34, 20.55], [-5.74, 2.64, 22.5], [-7.6, 4.01, 22.5], [-7.6, 0.04, 24.37], [-5.74, 1.36, 24.38], [-1.9, 3.07, 7.72], [-0.0, 4.12, 7.15], [-3.8, 5.37, 9.09], [-1.9, 1.34, 9.2], [-1.9, 2.7, 11.1], [-3.8, 4.05, 11.05], [-0.0, 5.37, 12.97], [-1.9, 1.34, 12.97], [-1.9, 2.69, 14.87], [-0.0, 4.03, 14.87], [-3.8, 0.0, 16.77], [-1.9, 1.34, 16.77], [-1.9, 2.69, 18.67], [-3.8, 4.03, 18.67], [-3.8, 0.01, 20.55], [-1.9, 1.36, 20.59], [-1.9, 2.73, 22.5], [-3.82, 4.03, 22.45], [-3.79, 0.38, 23.94], [-1.91, 1.51, 24.47], [-9.5, 3.07, 7.72], [-7.6, 4.12, 7.15], [-11.39, 5.37, 9.09], [-9.49, 1.34, 9.2], [-9.49, 2.7, 11.1], [-11.39, 4.05, 11.05], [-7.6, 5.37, 12.97], [-9.49, 1.34, 12.97], [-9.49, 2.69, 14.87], [-7.6, 4.03, 14.87], [0.0, 0.0, 16.77], [-9.49, 1.34, 16.77], [-9.49, 2.69, 18.67], [0.0, 4.03, 18.67], [-0.0, 0.01, 20.55], [-9.49, 1.34, 20.55], [-9.46, 2.64, 22.5], [-11.38, 4.03, 22.44], [-0.03, 0.38, 23.94], [-9.46, 1.36, 24.38], [-4.78, 4.9, 46.61], [-1.93, 4.9, 45.63], [-3.35, 3.56, 43.97], [-3.35, 0.87, 43.97], [-4.78, 4.9, 42.32], [-1.93, 4.9, 41.41], [-4.78, 4.9, 39.34], [-1.93, 4.9, 38.45], [-3.36, 3.56, 36.85], [-3.36, 0.87, 36.85], [-4.78, 4.9, 35.24], [-1.93, 4.9, 34.35], [-4.78, 4.9, 32.28], [-1.93, 4.9, 31.4], [-3.34, 3.57, 29.78], [-3.34, 0.86, 29.76], [-4.74, 4.9, 28.14], [-1.93, 4.86, 27.14], [-10.47, 4.9, 46.61], [-7.62, 4.9, 45.63], [-9.05, 3.56, 43.97], [-9.05, 0.87, 43.97], [-10.48, 4.9, 42.32], [-7.63, 4.9, 41.41], [-10.48, 4.9, 39.34], [-7.63, 4.9, 38.45], [-9.05, 3.56, 36.85], [-9.05, 0.87, 36.85], [-10.48, 4.9, 35.24], [-7.63, 4.9, 34.35], [-10.48, 4.9, 32.28], [-7.63, 4.9, 31.38], [-9.0, 3.57, 29.69], [-9.0, 0.86, 29.68], [-10.51, 4.9, 28.14], [-7.62, 4.85, 26.86], [-7.62, 2.22, 46.61], [-4.78, 2.21, 45.63], [-6.2, 0.87, 43.97], [-6.2, 3.56, 43.97], [-7.63, 2.21, 42.32], [-4.78, 2.22, 41.41], [-7.63, 2.22, 39.34], [-4.78, 2.22, 38.45], [-6.2, 0.87, 36.85], [-6.2, 3.56, 36.85], [-7.63, 2.22, 35.24], [-4.78, 2.22, 34.35], [-7.63, 2.22, 32.28], [-4.78, 2.22, 31.36], [-6.25, 0.86, 29.68], [-6.25, 3.57, 29.69], [-7.62, 2.21, 27.96], [-4.72, 2.26, 27.26], [-1.93, 2.22, 46.61], [-10.47, 2.21, 45.63], [-0.5, 0.87, 43.97], [-0.5, 3.56, 43.97], [-1.93, 2.21, 42.32], [-10.47, 2.22, 41.41], [-1.93, 2.22, 39.34], [-10.48, 2.22, 38.45], [-0.51, 0.87, 36.85], [-0.51, 3.56, 36.85], [-1.93, 2.22, 35.24], [-10.47, 2.22, 34.35], [-1.93, 2.22, 32.28], [-10.47, 2.22, 31.36], [-0.51, 0.86, 29.76], [-0.51, 3.57, 29.78], [-1.93, 2.21, 28.04], [-10.52, 2.26, 27.26]], "relaxed_positions_A": [[-5.7, 3.07, 7.72], [-3.8, 4.12, 7.15], [-7.59, 5.37, 9.09], [-5.7, 1.34, 9.2], [-5.7, 2.7, 11.1], [-7.59, 4.05, 11.05], [-3.8, 5.37, 12.97], [-5.7, 1.34, 12.97], [-5.7, 2.69, 14.87], [-3.8, 4.03, 14.87], [-7.6, 0.0, 16.77], [-5.7, 1.34, 16.77], [-5.7, 2.69, 18.67], [-7.6, 4.03, 18.67], [-7.6, 5.36, 20.58], [-5.7, 1.34, 20.55], [-5.73, 2.64, 22.49], [-7.6, 4.0, 22.48], [-7.6, 0.09, 24.26], [-5.73, 1.36, 24.38], [-1.9, 3.07, 7.72], [-0.0, 4.12, 7.15], [-3.8, 5.37, 9.09], [-1.9, 1.34, 9.2], [-1.9, 2.7, 11.1], [-3.8, 4.05, 11.05], [0.0, 5.37, 12.97], [-1.9, 1.34, 12.97], [-1.9, 2.69, 14.87], [0.0, 4.03, 14.87], [-3.8, 0.0, 16.77], [-1.9, 1.34, 16.77], [-1.9, 2.69, 18.67], [-3.8, 4.03, 18.67], [-3.8, 0.01, 20.54], [-1.9, 1.36, 20.59], [-1.9, 2.74, 22.51], [-3.82, 4.03, 22.45], [-3.77, 0.38, 23.94], [-1.9, 1.52, 24.49], [-9.5, 3.07, 7.72], [-7.6, 4.12, 7.15], [-11.39, 5.37, 9.09], [-9.49, 1.34, 9.2], [-9.49, 2.7, 11.1], [-11.39, 4.05, 11.05], [-7.6, 5.37, 12.97], [-9.49, 1.34, 12.97], [-9.49, 2.69, 14.87], [-7.6, 4.03, 14.87], [0.0, 0.0, 16.77], [-9.49, 1.34, 16.77], [-9.49, 2.69, 18.67], [0.0, 4.03, 18.67], [-0.0, 0.01, 20.54], [-9.49, 1.34, 20.55], [-9.47, 2.65, 22.49], [-11.38, 4.03, 22.45], [-0.03, 0.38, 23.94], [-9.47, 1.37, 24.39], [-4.77, 4.9, 46.57], [-1.93, 4.9, 45.59], [-3.35, 3.56, 43.93], [-3.35, 0.87, 43.93], [-4.78, 4.9, 42.28], [-1.93, 4.9, 41.37], [-4.78, 4.9, 39.3], [-1.93, 4.9, 38.41], [-3.35, 3.56, 36.81], [-3.35, 0.87, 36.81], [-4.78, 4.9, 35.2], [-1.93, 4.9, 34.31], [-4.78, 4.9, 32.24], [-1.93, 4.9, 31.37], [-3.34, 3.57, 29.79], [-3.34, 0.87, 29.77], [-4.75, 4.9, 28.2], [-1.93, 4.86, 27.2], [-10.47, 4.9, 46.57], [-7.62, 4.9, 45.59], [-9.05, 3.56, 43.93], [-9.05, 0.87, 43.93], [-10.48, 4.9, 42.28], [-7.62, 4.9, 41.37], [-10.47, 4.9, 39.3], [-7.63, 4.9, 38.41], [-9.05, 3.56, 36.81], [-9.05, 0.87, 36.81], [-10.47, 4.9, 35.2], [-7.62, 4.9, 34.31], [-10.47, 4.9, 32.24], [-7.63, 4.9, 31.37], [-9.0, 3.58, 29.73], [-9.01, 0.86, 29.72], [-10.5, 4.9, 28.2], [-7.62, 4.88, 26.99], [-7.62, 2.22, 46.57], [-4.78, 2.21, 45.59], [-6.2, 0.87, 43.93], [-6.2, 3.56, 43.93], [-7.63, 2.21, 42.28], [-4.78, 2.22, 41.37], [-7.63, 2.22, 39.3], [-4.78, 2.22, 38.41], [-6.2, 0.87, 36.81], [-6.2, 3.56, 36.81], [-7.63, 2.22, 35.2], [-4.78, 2.22, 34.31], [-7.63, 2.22, 32.24], [-4.78, 2.22, 31.33], [-6.24, 0.86, 29.72], [-6.25, 3.58, 29.73], [-7.63, 2.21, 28.08], [-4.74, 2.25, 27.32], [-1.93, 2.22, 46.57], [-10.47, 2.21, 45.59], [-0.5, 0.87, 43.93], [-0.5, 3.56, 43.93], [-1.93, 2.21, 42.28], [-10.47, 2.22, 41.37], [-1.93, 2.22, 39.3], [-10.47, 2.22, 38.41], [-0.51, 0.87, 36.81], [-0.51, 3.56, 36.81], [-1.93, 2.22, 35.2], [-10.47, 2.22, 34.31], [-1.93, 2.22, 32.24], [-10.47, 2.22, 31.33], [-0.52, 0.87, 29.77], [-0.52, 3.57, 29.79], [-1.93, 2.2, 28.11], [-10.51, 2.25, 27.32]], "largest_force_eV_per_A": 0.021}, "run_times": ["structure search with the learned potential PET-MAD and D3 (132 atoms): 221 s on 16 vCPUs (AMD EPYC).", "r²SCAN+rVV10 potentials and edges of a bulk crystal in our DFT code, 2 runs (2 to 6 atoms): 4 to 6 s each on 16 vCPUs (AMD EPYC, Intel Xeon).", "HSE06 band edges of a bulk crystal in our DFT code (2 atoms): 9 s on 16 vCPUs (Intel Xeon).", "HSE06 band edges of a bulk crystal in our DFT code (6 atoms): 21 s on 16 vCPUs (Intel Xeon).", "r²SCAN+rVV10 relaxation of a slab in our DFT code, 3 runs (60 to 132 atoms): 44 to 1,011 s each on 16 vCPUs (AMD EPYC, Intel Xeon).", "r²SCAN+rVV10 single point of a slab in our DFT code, 3 runs (60 to 132 atoms): 30 to 404 s each on 16 vCPUs (AMD EPYC, Intel Xeon)."]}